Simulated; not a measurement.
{"series": "Adsorption of single atoms on α-quartz SiO₂(0001) with 9.7 F per nm²", "what_changes": "the element", "about": "These values are gathered from the members' own records, and the series may have further members that aren't given here. A pair of members is compared in the methods that have both. The methods disagree on it if two put it in opposite orders, each by more than any stated margin, and it's otherwise too close to tell if one is within that margin. Signs are counted likewise. A percentage is null where the mean size is within the margin. Agreement between methods doesn't show that they're right.", "quantities": [{"quantity": "adsorption energy, in eV", "methods_and_checks": ["Plane-wave PAW DFT, with one adsorbate in a periodic slab's cell. A learned potential proposed the poses, r²SCAN+rVV10 relaxed the best, and the other functionals took its lowest structure, which they relaxed again on metals and left as it was elsewhere, so another form may be lower in them. Each value is for the lowest structure found in which the adsorbate stays whole, counted from the clean slab and the free adsorbate, and is negative for binding. A member that reacted in every start, or in effect in its lowest structure, is missing. Reactions weren't searched for and no barrier was calculated, so a member with no remark on a lower product may be only metastable too. Members can also differ in their cell, as each one's coverage shows, and unlike surfaces in their slab's thickness and in how fully they're ended."], "members": [{"member": "H", "note": "0.7 per nm²; no bond to the surface; its class is unchecked against measurements", "r²SCAN+rVV10": -0.07, "rev-vdW-DF2": -0.06, "RPBE-D3": -0.03, "HSE06-D3": -0.02, "ωB97M-V": 0.04}, {"member": "N", "note": "0.7 per nm²; no bond to the surface; the search also met a lower product of a reaction, at -0.56 eV in r²SCAN+rVV10; its class is unchecked against measurements", "r²SCAN+rVV10": -0.09, "rev-vdW-DF2": -0.07, "RPBE-D3": -0.06, "HSE06-D3": -0.06, "ωB97M-V": -0.07}, {"member": "O", "note": "0.7 per nm²; O bonded to the surface's Si at 1.65 Å, with 1 Si–O bond of the slab opened, reaching below the outermost atoms; its class is unchecked against measurements", "r²SCAN+rVV10": -1.02, "rev-vdW-DF2": -1.43, "RPBE-D3": -1.08, "HSE06-D3": -0.81, "ωB97M-V": -0.91}, {"member": "F", "note": "0.7 per nm²; F bonded to the surface's Si at 1.56 Å, with 1 Si–O bond of the slab opened; its class is unchecked against measurements", "r²SCAN+rVV10": -0.95, "rev-vdW-DF2": -1.05, "RPBE-D3": -0.92, "HSE06-D3": -0.68, "ωB97M-V": -0.74}, {"member": "Cl", "note": "0.7 per nm²; no bond to the surface; its class is unchecked against measurements", "r²SCAN+rVV10": -0.19, "rev-vdW-DF2": -0.14, "RPBE-D3": -0.11, "HSE06-D3": -0.15, "ωB97M-V": -0.1}], "agreement": {"margin": 0.05, "all methods": {"on_each_member's_sign": {"agree": 4, "disagree": 0, "too_close_to_tell": 1}, "on_each_pair's_order": {"agree": 8, "disagree": 0, "too_close_to_tell": 2}}, "rev-vdW-DF2 against r²SCAN+rVV10": {"on_each_member's_sign": {"agree": 5, "disagree": 0}, "on_each_pair's_order": {"agree": 9, "disagree": 0, "too_close_to_tell": 1}, "mean_difference": -0.086, "mean_absolute_difference_as_percent_of_the_mean_size": 25.4, "mean_absolute_difference_in_changes_between_members_as_percent_of_their_mean_size": 37.7}, "RPBE-D3 against r²SCAN+rVV10": {"on_each_member's_sign": {"agree": 4, "disagree": 0, "too_close_to_tell": 1}, "on_each_pair's_order": {"agree": 8, "disagree": 0, "too_close_to_tell": 2}, "mean_difference": 0.024, "mean_absolute_difference_as_percent_of_the_mean_size": 10.3, "mean_absolute_difference_in_changes_between_members_as_percent_of_their_mean_size": 10.5}, "HSE06-D3 against r²SCAN+rVV10": {"on_each_member's_sign": {"agree": 4, "disagree": 0, "too_close_to_tell": 1}, "on_each_pair's_order": {"agree": 9, "disagree": 0, "too_close_to_tell": 1}, "mean_difference": 0.12, "mean_absolute_difference_as_percent_of_the_mean_size": 25.9, "mean_absolute_difference_in_changes_between_members_as_percent_of_their_mean_size": 23.6}, "ωB97M-V against r²SCAN+rVV10": {"on_each_member's_sign": {"agree": 4, "disagree": 0, "too_close_to_tell": 1}, "on_each_pair's_order": {"agree": 8, "disagree": 0, "too_close_to_tell": 2}, "mean_difference": 0.108, "mean_absolute_difference_as_percent_of_the_mean_size": 23.3, "mean_absolute_difference_in_changes_between_members_as_percent_of_their_mean_size": 14.5}}}]}